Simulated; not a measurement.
{"formula": "Ba3SiO", "space_group": "Imma", "property": "Seebeck coefficient against doping and temperature", "of": {"carriers": "electrons"}, "method": {"name": "Boltzmann equation at a constant relaxation time, on r²SCAN's bands with spin–orbit coupling and without rVV10", "program": "The DFT code and BoltzTraP2 26.3.1", "known_error": "In our tests on 18 doped crystals with gaps under 1 eV in r²SCAN, it missed 76 measured coefficients by 24 μV/K in the median, and nine in ten by under 100."}, "notes": ["BoltzTraP2 interpolated the bands from 138 k-points that symmetry leaves distinct, and misses further points near the edges by about 2 meV.", "Each mass is that of one parabolic band with as many electrons and the same conductivity or Seebeck coefficient. Those are of the electrons alone, and count the undoped crystal's own among them.", "The values without an axis are for grains of all orientations side by side.", "While one sign of carrier conducts, the coefficient depends on how the relaxation time changes with energy, and not on its length. The second set of values has scattering in proportion to the density of states, which in doped crystals missed measurements by more, nearly always falling short, and sometimes had the wrong sign.", "Doping only moves the Fermi level in the static crystal's bands, which is crude at 10²¹ per cm³. Phonon drag and polarons are left out, and whether the crystal can be so doped or so heated isn't calculated."], "caution": "Some of these results are doubtful; see the notes after them.", "structure": {"cell": {"a": 7.521, "b": 10.699, "c": 7.541}, "sites": [["Ba", "4e", 0, 0.25, 0.0781], ["Ba", "8g", 0.25, 0.5404, 0.25], ["Si", "4e", 0, 0.25, 0.5104], ["O", "4a", 0, 0, 0]], "relaxed_in": "r²SCAN+rVV10", "starting_structure": "a guess, made by putting other elements into another crystal's structure, and relaxing or resizing it with learned potentials"}, "values": {"net_doping_per_cm3": [1e+18, 1e+19, 1e+20, 1e+21], "seebeck_coefficient_microvolt_per_K": {"300 K": [-363, -213, -98, -33], "600 K": [-36, -238, -172, -66], "900 K": [-11, -72, -206, -97]}, "seebeck_coefficient_with_scattering_by_density_of_states_microvolt_per_K": {"300 K": [-248, -99, -38, -11], "600 K": [-12, -131, -82, -23], "900 K": [-17, -46, -107, -35]}, "seebeck_coefficient_by_axis_microvolt_per_K": {"a": {"300 K": [-397, -243, -112, -35], "600 K": [-84, -275, -186, -69], "900 K": [-59, -120, -223, -101]}, "b": {"300 K": [-356, -186, -79, -32], "600 K": [-129, -248, -151, -64], "900 K": [-29, -88, -192, -96]}, "c": {"300 K": [-340, -234, -106, -31], "600 K": [81, -182, -177, -63], "900 K": [53, -7, -198, -93]}}, "conductivity_over_relaxation_time_1e18_per_ohm_m_s": {"300 K": [0.08, 0.7, 5.4, 37], "600 K": [0.45, 0.71, 4.9, 36], "900 K": [1.8, 1.8, 4.8, 35]}, "conductivity_over_relaxation_time_by_axis_1e18_per_ohm_m_s": {"a": {"300 K": [0.064, 0.6, 5.9, 47], "600 K": [0.42, 0.71, 5.6, 46], "900 K": [1.8, 1.9, 5.6, 45]}, "b": {"300 K": [0.12, 1.0, 5.7, 32], "600 K": [0.42, 0.79, 5.1, 31], "900 K": [1.6, 1.7, 4.6, 31]}, "c": {"300 K": [0.056, 0.48, 4.5, 31], "600 K": [0.51, 0.62, 4.1, 31], "900 K": [1.9, 1.8, 4.1, 29]}}, "undoped_seebeck_coefficient_microvolt_per_K": {"300 K": 32, "600 K": 6, "900 K": -3}, "undoped_seebeck_coefficient_with_scattering_by_density_of_states_microvolt_per_K": {"300 K": -1, "600 K": 12, "900 K": -14}, "undoped_seebeck_coefficient_by_axis_microvolt_per_K": {"a": {"300 K": -11, "600 K": -41, "900 K": -52}, "b": {"300 K": -308, "600 K": -93, "900 K": -22}, "c": {"300 K": 279, "600 K": 116, "900 K": 60}}, "undoped_conductivity_over_relaxation_time_1e18_per_ohm_m_s": {"300 K": 0.021, "600 K": 0.45, "900 K": 1.8}, "undoped_conductivity_over_relaxation_time_by_axis_1e18_per_ohm_m_s": {"a": {"300 K": 0.015, "600 K": 0.42, "900 K": 1.8}, "b": {"300 K": 0.019, "600 K": 0.4, "900 K": 1.6}, "c": {"300 K": 0.029, "600 K": 0.53, "900 K": 1.9}}, "undoped_carriers_of_each_sign_per_cm3": {"300 K": 1.2e+17, "600 K": 3.9e+18, "900 K": 1.9e+19}, "fermi_level_above_the_conduction_band_bottom_eV": {"300 K": [-0.04, 0.03, 0.13, 0.39], "600 K": [-0.09, -0.04, 0.1, 0.38], "900 K": [-0.09, -0.07, 0.06, 0.36]}, "conductivity_mass_in_electron_masses": {"300 K": [0.36, 0.4, 0.52, 0.77], "600 K": [0.5, 0.5, 0.57, 0.78], "900 K": [0.59, 0.59, 0.63, 0.8]}, "seebeck_mass_in_electron_masses": {"300 K": [0.43, 0.5, 0.76, 1.1], "600 K": [0.68, 0.69, 0.81, 1.1], "900 K": [0.83, 0.84, 0.89, 1.2]}, "highest_power_factor_over_relaxation_time_1e10_W_per_m_K2_s": {"300 K": 5.2, "600 K": 16, "900 K": 33}, "doping_at_that_power_factor_per_cm3": {"300 K": 1e+20, "600 K": 3e+20, "900 K": 1e+21}, "seebeck_coefficient_at_that_power_factor_microvolt_per_K": {"300 K": -95, "600 K": -114, "900 K": -97}, "with_a_coefficient_of_at_least_100_microvolt_per_K": {"highest_power_factor_over_relaxation_time_1e10_W_per_m_K2_s": {"300 K": 5.2, "900 K": 33}, "doping_at_that_power_factor_per_cm3": {"300 K": 1e+20, "900 K": 9e+20}, "seebeck_coefficient_at_that_power_factor_microvolt_per_K": {"300 K": -100, "900 K": -100}}, "gap_of_these_bands_eV": 0.2}, "ground_state": {"method": "r²SCAN+rVV10", "program": "dft", "energy_above_hull_meV_per_atom": 0, "magnetic_order": "none"}, "notes_on_the_results": {"notes": ["The undoped crystal's own electrons and holes change the coefficient by 10 μV/K or more up to 10¹⁸ per cm³ at 300 K, up to 10¹⁹ at 600 K and up to 10²⁰ at 900 K, and the second set's often at heavier doping and lower temperature too. Those values hang on the gap, and on giving electrons and holes the same relaxation time. r²SCAN usually makes a gap too narrow. HSE06 gives these bands a gap of 0.34 eV.", "The bands have a gap of 0.20 eV, against a gap of 0.19 eV without spin–orbit coupling.", "Within 0.3 eV of their bottom, the conduction bands have minima at Γ (one valley) and at Γ (one valley, 0.07 eV higher).", "The undoped values hang on the gap, and the coefficient above all on the assumption that electrons and holes have the same relaxation time. At 300 K the two sets disagree even in its sign, so the bands alone don't settle it.", "The highest power factor is sought among the dopings of 10¹⁷ to 10²¹ per cm³ that give the coefficient the carriers' own sign, and leave the Fermi level within 0.5 eV of the gap. At 900 K it is still rising at one of those limits. At 300 and 900 K its coefficient is under 100 μV/K in size, so the carriers' own conduction of heat would leave a poor thermoelectric.", "The remaining notes are on the crystal's structure and ground state.", "In r²SCAN+rVV10, a gap as narrow as this crystal's is often half the real one, or less."]}, "run_times": {"this_property": ["r²SCAN single point, 2 runs (10 atoms): 7 s (3×3×3 k-mesh) and 12 s (5×5×5 k-mesh) on 4 vCPUs.", "r²SCAN single point with band energies (10 atoms, 72 k-points, bands at 92 k-points): 10 s on 16 vCPUs (AMD EPYC).", "r²SCAN single point with band energies, 2 runs (10 atoms, 72 k-points, bands at 4 k-points): 8 to 9 s each on 4 vCPUs.", "r²SCAN+SOC single point with band energies, 4 runs (10 atoms, 72 k-points): from 10 s (bands at 10 k-points) to 25 s (bands at 69 k-points) on 16 vCPUs (AMD EPYC), summing to 70 s.", "BoltzTraP2, band interpolation and Boltzmann transport (10 atoms, 14 bands, 138 irreducible k-points): 10 s on 4 vCPUs (AMD EPYC).", "BoltzTraP2, band interpolation and search for valleys (10 atoms, 14 bands, 138 irreducible k-points): 7 s on 4 vCPUs (AMD EPYC).", "Together these used 25 vCPU-minutes."]}}